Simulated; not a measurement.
{"series": "Adsorption of CH4 on monoclinic HfO₂(-111), beyond DFT", "what_changes": "how the surface is ended", "about": "These values are gathered from the members' own records, and the series may have further members that aren't given here. A pair of members is compared in the methods that have both. The methods disagree on it if two put it in opposite orders, each by more than any stated margin, and it's otherwise too close to tell if one is within that margin. Signs are counted likewise. A percentage is null where the mean size is within the margin. Agreement between methods doesn't show that they're right.", "quantities": [{"quantity": "adsorption energy, in eV", "methods_and_checks": ["Plane-wave PAW DFT, with one adsorbate in a periodic slab's cell. A learned potential proposed the poses, r²SCAN+rVV10 relaxed the best, and the other functionals took its lowest structure, which they relaxed again on metals and left as it was elsewhere, so another form may be lower in them. Each value is for the lowest structure found in which the adsorbate stays whole, counted from the clean slab and the free adsorbate, and is negative for binding. A member that reacted in every start, or in effect in its lowest structure, is missing. Reactions weren't searched for and no barrier was calculated, so a member with no remark on a lower product may be only metastable too. Members can also differ in their cell, as each one's coverage shows, and unlike surfaces in their slab's thickness and in how fully they're ended. The methods beyond DFT are single points on r²SCAN+rVV10's structures. The RPA takes the whole slab and PBEsol's orbitals, and rSE adds renormalised single excitations. A CCSD(T)-corrected value is RPA+rSE's on the slab, or failing that r²SCAN+rVV10's, plus CCSD(T)'s difference from it on a capped cluster."], "members": [{"member": "bare monoclinic HfO₂(-111)", "note": "0.8 per nm²; H partly bonded to the surface's Hf at 2.59 Å; in RPA+rSE its class is unchecked against measurements", "RPA+rSE": -0.29, "RPA": -0.2, "r²SCAN+rVV10": -0.31, "rev-vdW-DF2": -0.22, "RPBE-D3": -0.22, "HSE06-D3": -0.31, "ωB97M-V": -0.31}, {"member": "fluorinated monoclinic HfO₂(-111), with 18.3 F per nm²", "note": "0.8 per nm²; no bond to the surface; counted from a metastable form of the clean slab; in r²SCAN+rVV10 its class is unchecked against measurements; in RPA+rSE its class is unchecked against measurements", "RPA+rSE": -0.17, "RPA": -0.12, "r²SCAN+rVV10": -0.19, "rev-vdW-DF2": -0.13, "RPBE-D3": -0.17, "HSE06-D3": -0.2, "ωB97M-V": -0.2}, {"member": "hydroxylated monoclinic HfO₂(-111), with 2.3 terminal OH and 2.3 bridging OH per nm²", "note": "0.8 per nm²; C partly bonded to the surface's Hf at 3.14 Å; in r²SCAN+rVV10 its class is unchecked against measurements; in RPA+rSE its class is unchecked against measurements", "RPA+rSE": -0.27, "RPA": -0.19, "r²SCAN+rVV10": -0.3, "rev-vdW-DF2": -0.21, "RPBE-D3": -0.25, "HSE06-D3": -0.31, "ωB97M-V": -0.31}], "agreement": {"margin": 0.05, "all methods": {"on_each_member's_sign": {"agree": 3, "disagree": 0}, "on_each_pair's_order": {"agree": 1, "disagree": 0, "too_close_to_tell": 2}}, "RPA against RPA+rSE": {"on_each_member's_sign": {"agree": 3, "disagree": 0}, "on_each_pair's_order": {"agree": 2, "disagree": 0, "too_close_to_tell": 1}, "mean_difference": 0.0733, "mean_absolute_difference_as_percent_of_the_mean_size": 30.1, "mean_absolute_difference_in_changes_between_members_as_percent_of_their_mean_size": 33.3}, "r²SCAN+rVV10 against RPA+rSE": {"on_each_member's_sign": {"agree": 3, "disagree": 0}, "on_each_pair's_order": {"agree": 2, "disagree": 0, "too_close_to_tell": 1}, "mean_difference": -0.0233, "mean_absolute_difference_as_percent_of_the_mean_size": 9.6, "mean_absolute_difference_in_changes_between_members_as_percent_of_their_mean_size": 8.3}, "rev-vdW-DF2 against RPA+rSE": {"on_each_member's_sign": {"agree": 3, "disagree": 0}, "on_each_pair's_order": {"agree": 2, "disagree": 0, "too_close_to_tell": 1}, "mean_difference": 0.0567, "mean_absolute_difference_as_percent_of_the_mean_size": 23.3, "mean_absolute_difference_in_changes_between_members_as_percent_of_their_mean_size": 25.0}, "RPBE-D3 against RPA+rSE": {"on_each_member's_sign": {"agree": 3, "disagree": 0}, "on_each_pair's_order": {"agree": 1, "disagree": 0, "too_close_to_tell": 2}, "mean_difference": 0.03, "mean_absolute_difference_as_percent_of_the_mean_size": 12.3, "mean_absolute_difference_in_changes_between_members_as_percent_of_their_mean_size": 58.3}, "HSE06-D3 against RPA+rSE": {"on_each_member's_sign": {"agree": 3, "disagree": 0}, "on_each_pair's_order": {"agree": 2, "disagree": 0, "too_close_to_tell": 1}, "mean_difference": -0.03, "mean_absolute_difference_as_percent_of_the_mean_size": 12.3, "mean_absolute_difference_in_changes_between_members_as_percent_of_their_mean_size": 16.7}, "ωB97M-V against RPA+rSE": {"on_each_member's_sign": {"agree": 3, "disagree": 0}, "on_each_pair's_order": {"agree": 2, "disagree": 0, "too_close_to_tell": 1}, "mean_difference": -0.03, "mean_absolute_difference_as_percent_of_the_mean_size": 12.3, "mean_absolute_difference_in_changes_between_members_as_percent_of_their_mean_size": 16.7}}}]}